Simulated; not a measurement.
{"subject": "Segregation of S to the Σ5 (210)[001] symmetric tilt boundary of Mo (bcc)", "series": ["Guests at the Σ5 (210)[001] symmetric tilt boundary of Mo (bcc), in which the guest changes", "S at the grain boundaries of Mo (bcc), in which the boundary changes", "S at the Σ5 (210)[001] symmetric tilt boundary of bcc metals, in which the host changes"], "method": "Plane-wave PAW r²SCAN, at a cutoff of 450 eV, with no spin–orbit coupling, zero-point energy or entropy. The periodic cell has 146 sites and one guest for every 0.89 nm² of the boundary, 7.0 Å from its images. Its size is fixed, and its second boundary, whose atoms are held, is 13.1 Å away. The learned potential PET-MAD proposed forms at the boundary from 94 starts. r²SCAN relaxed 9 of those forms, mostly the likeliest to be lowest. The perfect crystal, in a cell of 128 sites, was searched likewise. The starts had the guest both on sites and in holes, and an atom that it replaces goes to the perfect crystal. A guest beside a vacancy wasn't tried, and a large one may lie lower there. Relaxations ran to 0.015 eV/Å, looser than the program's default, on 4 k-points with a Gaussian smearing of 0.25 eV. Each energy is a single point on 24 k-points, at a smearing of 0.15 eV, with a search for lower electronic states, extrapolated to no smearing. In those the program solves a few k-points and interpolates to the rest, which isn't its default, and the search's trials take a coarser mesh. The other cells' meshes are about as dense. The other methods are such single points on r²SCAN's lowest structures, scaled to their own volume of Mo: PBEsol (300 eV, lengths × 0.9932) and RPBE (300 eV, lengths × 1.008). Neighbours are an element's atoms up to 1.25 times as far as its nearest. A segregation energy is a form's energy less that of the guest's lowest form in the perfect crystal, so a negative one means that the boundary binds it. Whether the guest would dissolve or precipitate isn't tested.", "known_errors": "In our tests on 14 cases in metals, twice the area moved the lowest segregation energy by 0.04 eV on average (6% of the mean size, and at most 0.20 eV), and the change in the work of separation by 0.05 eV on average (5% of the mean size, and at most 0.39 eV). Harder searches on other potentials found a form over 0.05 eV lower, in the bulk or at the boundary, in none of 40 random cases, and on the faces in 1 of 40.", "lab_check": "This sort missed its lab check, of segregation energies in metals. Differences between guests' enthalpies in one metal were off by 0.43 eV, or 139% of their measured size. The median of three of our higher-energy boundaries stood for a polycrystal. Ours is the lowest site's energy at 0 K, while a measurement is made hot, and averages over many sites.", "clean_boundary": {"method": "r²SCAN", "crystal": "bcc", "sigma": 5, "disorientation_deg": 36.87, "energy_J_m2": 2.16, "excess_volume_A": 0.24, "work_of_separation_J_m2": 4.6, "roomiest_hole_radius_A": 2.07, "roomiest_hole_radius_in_the_bulk_A": 1.76, "repeat_in_coincidence_cells": 4, "found_by": "A search of 8,089 trials on interatomic potentials, ranked by the learned PET-MAD, varied the grains' slide, the boundary's number of atoms and its repeat, at the crystal's composition. r²SCAN relaxed the lowest candidates, and this is the lowest of those that ended soundly, or the simplest that ties with it. Another form lies within 3% of its energy."}, "in_the_perfect_crystal": [{"form": "in place of Mo", "r²SCAN": {"site_without_the_guest": {"neighbours": "14 Mo at a mean 2.91 Å", "Voronoi_volume_A3": 15.6}, "guest_to_neighbours_A": {"Mo": [2.56, 2.56, 2.59, 2.6, 2.84, 2.85, 2.88, 2.89, 2.96, 3.16, 3.19]}, "guest_Voronoi_volume_A3": 15.5, "largest_move_of_the_host_A": 0.04, "guest_Bader_charge_e": -1.05}}], "at_the_boundary": [{"form": "in place of Mo, 0.7 Å from the plane", "such_places_per_nm2": 2.25, "r²SCAN": {"site_without_the_guest": {"neighbours": "9 Mo at a mean 2.73 Å", "Voronoi_volume_A3": 15.8}, "guest_off_that_site_A": 0.61, "guest_to_neighbours_A": {"Mo": [2.43, 2.45, 2.48, 2.49, 2.53, 2.56, 2.62, 2.67, 2.85, 2.94]}, "guest_Voronoi_volume_A3": 13.0, "largest_move_of_the_host_A": 0.86, "guest_Bader_charge_e": -1.27, "segregation_energy_eV": -2.7}}, {"form": "in place of Mo, on the plane", "such_places_per_nm2": 2.25, "r²SCAN": {"site_without_the_guest": {"neighbours": "9 Mo at a mean 2.75 Å", "Voronoi_volume_A3": 16.4}, "guest_off_that_site_A": 0.97, "guest_to_neighbours_A": {"Mo": [2.36, 2.37, 2.4, 2.41, 2.52, 2.53]}, "guest_Voronoi_volume_A3": 14.6, "largest_move_of_the_host_A": 0.63, "guest_Bader_charge_e": -1.17, "segregation_energy_eV": -2.68}}, {"form": "in place of Mo, 0.6 Å from the plane", "such_places_per_nm2": 1.13, "r²SCAN": {"site_without_the_guest": {"neighbours": "8 Mo at a mean 2.70 Å", "Voronoi_volume_A3": 16.4}, "guest_off_that_site_A": 1.13, "guest_to_neighbours_A": {"Mo": [2.43, 2.46, 2.49, 2.49, 2.54, 2.55, 2.62, 2.68, 2.86, 2.92]}, "guest_Voronoi_volume_A3": 13.0, "largest_move_of_the_host_A": 0.89, "guest_Bader_charge_e": -1.26, "segregation_energy_eV": -2.65}}, {"form": "interstitial, 1.1 Å from the plane", "such_places_per_nm2": 2.25, "r²SCAN": {"nearest_site_of_the_clean_cell_A": 1.83, "guest_to_neighbours_A": {"Mo": [2.29, 2.29, 2.35, 2.35, 2.4, 2.41, 2.41, 2.74]}, "guest_Voronoi_volume_A3": 11.3, "largest_move_of_the_host_A": 0.49, "guest_Bader_charge_e": -1.38, "segregation_energy_eV": -2.02}}, {"form": "interstitial, 1.1 Å from the plane", "such_places_per_nm2": 2.25, "r²SCAN": {"nearest_site_of_the_clean_cell_A": 1.6, "guest_to_neighbours_A": {"Mo": [2.29, 2.29, 2.35, 2.35, 2.4, 2.41, 2.41, 2.74]}, "guest_Voronoi_volume_A3": 11.3, "largest_move_of_the_host_A": 0.82, "guest_Bader_charge_e": -1.38, "segregation_energy_eV": -1.99}}, {"form": "interstitial, 1.1 Å from the plane", "such_places_per_nm2": 2.25, "r²SCAN": {"nearest_site_of_the_clean_cell_A": 1.33, "guest_to_neighbours_A": {"Mo": [2.29, 2.3, 2.34, 2.35, 2.4, 2.41, 2.41, 2.74]}, "guest_Voronoi_volume_A3": 11.3, "largest_move_of_the_host_A": 1.16, "guest_Bader_charge_e": -1.38, "segregation_energy_eV": -1.98}}, {"form": "in place of Mo, 2.5 Å from the plane (the tightest site)", "such_places_per_nm2": 2.25, "r²SCAN": {"site_without_the_guest": {"neighbours": "13 Mo at a mean 2.85 Å", "Voronoi_volume_A3": 15.2}, "guest_off_that_site_A": 0.58, "guest_to_neighbours_A": {"Mo": [2.49, 2.49, 2.52, 2.54, 2.56, 2.57, 2.63]}, "guest_Voronoi_volume_A3": 14.8, "largest_move_of_the_host_A": 0.27, "guest_Bader_charge_e": -1.1, "segregation_energy_eV": -1.12}}, {"form": "in place of Mo, 2.0 Å from the plane (the roomiest site)", "such_places_per_nm2": 2.25, "r²SCAN": {"site_without_the_guest": {"neighbours": "15 Mo at a mean 3.06 Å", "Voronoi_volume_A3": 18.1}, "guest_off_that_site_A": 0.62, "guest_to_neighbours_A": {"Mo": [2.43, 2.45, 2.59, 2.6, 2.62, 2.67, 2.94, 3.02]}, "guest_Voronoi_volume_A3": 16.8, "largest_move_of_the_host_A": 0.76, "guest_Bader_charge_e": -1.05, "segregation_energy_eV": -0.79}}], "lowest_form": {"segregation_energy_eV": {"r²SCAN": -2.7, "PBEsol": -2.45, "RPBE": -2.4}, "agreement": "The methods agree on the sign. In r²SCAN, PBEsol and RPBE the boundary binds the guest. They span 0.30 eV, or 11% of the largest."}, "cohesion": {"method": "The cell is parted at the weakest cut that was found for the clean boundary (others may be as weak) by 13 Å of vacuum, with a dipole correction, and relaxed. The change in the work of separation is the guest's energy on the faces less that in its lowest form at the boundary (Rice and Wang's measure), so a positive one strengthens it and a negative one embrittles it. This is ideal brittle parting, with no plasticity, and it matters only as far as the guest gathers there. r²SCAN relaxed 4 of the potential's forms on the faces. Some places that would also draw an added Mo atom out of the perfect crystal aren't counted for an added guest.", "lab_check": "This sort passed its lab check, of the sign of a guest's effect on cohesion in metals. Most of those measurements are loose, and the size of the change is unchecked.", "with_the_guest_in_its_lowest_form_on_or_just_under_either_face": {"form": "0.2 Å beneath the outermost plane of a face, with one Mo site left empty 3.1 Å away", "r²SCAN": {"site_without_the_guest": {"neighbours": "5 Mo at a mean 2.64 Å"}, "guest_off_that_site_A": 3.15, "guest_to_neighbours_A": {"Mo": [2.5, 2.5, 2.56, 2.56, 2.7]}, "largest_move_of_the_host_A": 0.13, "guest_Bader_charge_e": -1.06, "change_in_work_function_eV": 0.05, "segregation_energy_eV": -5.01}, "change_in_work_of_separation_eV_per_guest": {"r²SCAN": -2.31, "PBEsol": -2.04, "RPBE": -2.18}, "at_this_coverage": {"r²SCAN": {"J_m2": -0.42, "percent_of_the_clean_work": -9.1}}, "agreement": "The methods agree on the sign. In r²SCAN, PBEsol and RPBE it lowers the work of separation of the boundary. They span 0.27 eV, or 12% of the largest."}, "with_the_guest_left_where_that_cut_finds_it": {"form": "in place of Mo, in the outermost plane of a face", "r²SCAN": {"site_without_the_guest": {"neighbours": "5 Mo at a mean 2.63 Å"}, "guest_to_neighbours_A": {"Mo": [2.48, 2.51, 2.58, 2.61, 2.74]}, "largest_move_of_the_host_A": 0.1, "guest_Bader_charge_e": -1.02, "change_in_work_function_eV": 0.01, "segregation_energy_eV": -4.47}, "change_in_work_of_separation_eV_per_guest": {"r²SCAN": -1.77, "PBEsol": -1.52, "RPBE": -1.67}, "at_this_coverage": {"r²SCAN": {"J_m2": -0.32, "percent_of_the_clean_work": -6.9}}, "agreement": "The methods agree on the sign. In r²SCAN, PBEsol and RPBE it lowers the work of this parting, which isn't the easiest. They span 0.25 eV, or 14% of the largest."}}, "structure": {"about": "The lowest form at the boundary, relaxed in r²SCAN, in Å, from the guest outwards. The boundary is normal to z.", "cell": [[12.603, 0.0, 0.0], [0.0, 7.045, 0.0], [0.0, 0.0, 26.192]], "atoms": "S 0.00 0.00 0.00; Mo 0.02 -1.76 1.68; Mo -1.49 0.76 -1.80; Mo 1.55 0.76 -1.78; Mo 2.33 0.51 0.72; Mo -2.39 0.52 0.67; Mo 0.01 2.56 -0.09; Mo -1.52 -2.09 -0.43; Mo 1.58 -2.11 -0.42; Mo 0.03 -1.40 -2.48; Mo 0.01 0.98 2.77; Mo -1.57 3.02 2.12; Mo 1.60 3.02 2.13; Mo -3.17 -1.88 1.67; Mo 3.20 -1.88 1.68; Mo 0.04 1.49 -3.83; Mo -3.09 -1.35 -2.42; Mo -1.57 -1.17 3.67; Mo 1.60 -1.17 3.67; Mo 3.17 -1.35 -2.40; Mo -3.08 2.88 -0.78; Mo 3.14 2.86 -0.76; Mo -3.17 0.93 3.05; Mo 3.19 0.93 3.08; Mo -1.54 -0.65 -4.54; Mo 1.62 -0.64 -4.52; Mo -1.54 -3.51 -3.06; Mo 1.61 -3.52 -3.05; Mo -4.60 0.79 -1.67; Mo 4.90 0.50 0.90; Mo 4.73 0.78 -1.63; Mo -4.97 0.51 0.85; Mo -4.67 -1.93 -0.39; Mo -3.11 1.50 -3.78; Mo 4.74 -1.93 -0.38; Mo 3.19 1.50 -3.75; Mo 0.01 -3.33 4.30; Mo -1.54 1.63 5.03; Mo 1.57 1.63 5.04; Mo 0.01 -0.50 5.73; Mo 0.04 -2.76 -5.21; Mo -4.70 2.97 2.14; Mo 4.73 2.99 2.16; Mo -4.74 -1.22 3.72; Mo 4.75 -1.22 3.73; Mo -3.15 -3.34 4.36; Mo 3.16 -3.33 4.37; Mo -4.68 -0.63 -4.47; Mo -1.54 2.20 -5.93; Mo 1.62 2.20 -5.91; Mo 4.77 -0.63 -4.45; Mo -4.69 -3.48 -3.02; Mo -3.14 -0.51 5.79; Mo 4.77 -3.48 -3.00; Mo 0.04 0.09 -6.63; Mo 3.16 -0.51 5.81; Mo -3.11 -2.75 -5.18; Mo 3.19 -2.74 -5.17; Mo -6.29 -1.93 1.68; Mo -6.26 -1.31 -2.38; Mo -6.28 2.84 -0.76; Mo -6.29 0.92 3.12; Mo -4.72 1.61 5.10; Mo -1.57 -2.63 6.46; Mo 1.59 -2.62 6.46; Mo 4.74 1.61 5.12; Mo -3.11 0.10 -6.61; Mo 3.20 0.10 -6.59; Mo -6.26 1.51 -3.73; Mo 0.01 2.31 7.14; Mo 1.62 -2.00 -7.30; Mo -1.53 -2.00 -7.33; Mo -4.68 2.20 -5.87; Mo 4.77 2.21 -5.85; Mo -1.56 0.20 7.87; Mo 1.58 0.20 7.89; Mo -3.14 2.30 7.19; Mo 3.16 2.30 7.21; Mo -6.29 -3.34 4.39; Mo -4.72 -2.64 6.50; Mo 4.73 -2.64 6.51; Mo 0.04 2.91 -8.04; Mo -6.26 -2.73 -5.16; Mo -6.29 -0.53 5.85; Mo 0.01 -1.91 8.54; Mo -4.68 -2.00 -7.27; Mo 4.77 -1.99 -7.25; Mo 1.62 0.84 -8.75; Mo -1.53 0.84 -8.78; Mo -3.10 2.91 -8.01; Mo -6.26 0.11 -6.57; Mo 3.19 2.91 -7.99; Mo -4.72 0.18 7.92; Mo 4.73 0.18 7.93; Mo -3.14 -1.92 8.57; Mo 3.16 -1.92 8.60; Mo 0.05 -1.29 -9.42; Mo -6.30 2.30 7.23; Mo -1.57 2.98 9.28; Mo 1.59 2.98 9.29; Mo -4.68 0.83 -8.71; Mo 4.77 0.84 -8.70; Mo -3.12 -1.29 -9.40; Mo 3.22 -1.28 -9.38; Mo 0.01 0.89 10.00; Mo -3.14 0.89 10.02; Mo -6.26 2.91 -7.97; Mo 3.16 0.90 10.04; Mo 1.67 -3.40 -10.08; Mo -1.55 -3.39 -10.16; Mo -1.55 -1.24 10.65; Mo 1.57 -1.23 10.67; Mo -6.30 -1.93 8.63; Mo -4.73 2.98 9.32; Mo 4.73 2.98 9.34; Mo 0.02 1.64 -11.04; Mo -6.27 -1.29 -9.35; Mo 3.17 1.58 -10.97; Mo -3.07 1.61 -11.01; Mo 1.64 -0.61 -11.41; Mo -1.55 -0.65 -11.43; Mo -4.70 -3.42 -9.99; Mo 4.77 -3.43 -9.96; Mo -4.70 -1.24 10.70; Mo 0.01 -3.39 11.26; Mo 4.73 -1.25 10.71; Mo -6.30 0.90 10.08; Mo -3.12 -3.38 11.29; Mo 3.11 -3.37 11.37; Mo -4.72 -0.61 -11.41; Mo 4.78 -0.57 -11.40; Mo -1.58 1.55 12.24; Mo 1.61 1.58 12.27; Mo -6.24 1.55 -10.94; Mo 0.00 -0.57 12.70; Mo 1.14 -3.03 -12.58; Mo -3.10 -0.61 12.71; Mo 3.14 -0.61 12.71; Mo -1.42 -3.03 -12.74; Mo 3.64 -3.03 -12.31; Mo -4.75 1.61 12.31; Mo 4.76 1.64 12.34; Mo -3.91 -3.12 -12.45; Mo -6.28 -3.36 11.47; Mo 6.20 -3.03 -12.16; Mo -6.27 -0.65 12.73"}, "run_times": ["relaxations with the learned potential PET-MAD, which propose the guest's sites, 3 runs (128 to 146 atoms): 98 to 401 s each on 16 vCPUs (AMD EPYC).", "r²SCAN relaxation, 23 runs (128 to 147 atoms): 177 to 2,755 s each on 8 vCPUs (AMD EPYC, Intel Xeon).", "r²SCAN single point, with a search for lower electronic states, in the DFT code, 9 runs (128 to 147 atoms): 340 to 1,685 s each on 16 vCPUs (AMD EPYC, AMD EPYC 9755, Intel Xeon).", "r²SCAN single point, with a search for lower electronic states, in the DFT code, 2 runs (128 to 146 atoms): 34 to 43 s each on one H200.", "PBEsol stresses of the perfect crystal, for its lattice, in the DFT code (1 atoms): 5 s on 16 vCPUs (AMD EPYC).", "PBEsol single point, with a search for lower electronic states, in the DFT code, 3 runs (128 to 146 atoms): 21 to 32 s each on one H200.", "PBEsol single point, with a search for lower electronic states, in the DFT code, 2 runs (128 to 146 atoms): 144 to 422 s each on 16 vCPUs (AMD EPYC, Intel Xeon).", "RPBE stresses of the perfect crystal, for its lattice, in the DFT code (1 atoms): 4 s on 16 vCPUs (AMD EPYC).", "RPBE single point, with a search for lower electronic states, in the DFT code, 3 runs (128 to 146 atoms): 16 to 26 s each on one H200.", "RPBE single point, with a search for lower electronic states, in the DFT code, 2 runs (128 to 146 atoms): 100 to 965 s each on 16 vCPUs (AMD EPYC, Intel Xeon).", "r²SCAN relaxation (146 atoms): 13 s on one H200.", "r²SCAN relaxation, 5 runs (146 to 147 atoms): 272 to 836 s each on 16 vCPUs (AMD EPYC, Intel Xeon).", "r²SCAN single point, with a search for lower electronic states, in the DFT code (146 atoms): 79 s on one H100.", "r²SCAN single point, with a search for lower electronic states, in the DFT code, in which at least one calculation stopped for want of memory, 3 runs: 168 to 201 s each on 16 vCPUs (AMD EPYC, Intel Xeon).", "r²SCAN single point, with a search for lower electronic states, in the DFT code, 3 runs (146 atoms): 752 to 1,061 s each on 32 vCPUs (AMD EPYC, Intel Xeon).", "PBEsol single point, with a search for lower electronic states, in the DFT code, 2 runs (146 atoms): 36 to 58 s each on one H100.", "RPBE single point, with a search for lower electronic states, in the DFT code, 2 runs (146 atoms): 30 s each on one H100."]}